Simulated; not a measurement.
{"formula": "K5EuTaP4", "space_group": "Cc", "property": "effective masses", "method": {"name": "r²SCAN+rVV10 without spin–orbit coupling or phonons, as the bare bands' conductivity masses, averaged over each edge's carriers at 300 K", "program": "The DFT code and BoltzTraP2 26.3.1"}, "notes": ["A carrier's mass is the harmonic mean over directions.", "The distance to the next band is the least at one k-point, among the states within 0.1 eV of the edge.", "A density-of-states mass is that of one band with both spins which would hold as many carriers.", "The moments are held in their order, which a real crystal may have lost at 300 K. Another order, even of nearly the same energy, can halve or double a heavy mass.", "Values are capped at 50 mₑ. A heavier mass is only rough, and the interpolation's noise can make it far too light.", "r²SCAN+rVV10 puts europium's filled 4f states too high, so the holes here may be theirs where a real crystal's aren't.", "Coordinates of k are in the reciprocal axes of the conventional cell.", "The remaining notes are on the crystal's structure and ground state.", "r²SCAN can make the volume of a compound of divalent Eu 5% too small.", "r²SCAN puts europium's filled 4f states too high, so the real gap may be much wider than r²SCAN's.", "The ground state's two gaps alone don't show whether spin–orbit coupling has inverted the bands.", "With spin–orbit coupling a gap in r²SCAN+rVV10 is usually too narrow, unless the bands are inverted, so it needn't be nearer the real one than the gap without.", "r²SCAN+rVV10 can choose the wrong magnetic order, or give one to a crystal that really has none."], "caution": "Some of these results are doubtful; see the notes after them.", "values": {"electron_mass_mₑ": 4.1, "electron_masses_by_direction_mₑ": {"at 6° from the normal to the ab plane": 2.3, "along b": 5.9, "at 6° from a": 7.9}, "electron_density_of_states_mass_mₑ": 2.7, "effective_density_of_conduction_states_at_300_K_per_cm3": 1.1e+20, "conduction_bottom_at": "zone-boundary point k = (0, 1, 0)", "distance_to_the_next_conduction_band_of_its_spin_eV": 0.01, "distance_to_the_conduction_bottom_of_the_other_spin_eV": 0.03, "hole_mass_mₑ": "over 50", "hole_masses_by_direction_mₑ": {"at 14° from [101]": "over 50", "at 2° from [10−1]": "over 50", "along b": "over 50"}, "hole_density_of_states_mass_mₑ": 25, "effective_density_of_valence_states_at_300_K_per_cm3": 3.1e+21, "valence_top_at": "zone-boundary point k = (0.5, 0.5, −0.5)", "distance_to_the_next_valence_band_of_its_spin_eV": 0.0, "distance_to_the_valence_top_of_the_other_spin_eV": 1.18}, "structure": {"cell": {"a": 9.996, "b": 17.508, "c": 7.603, "beta": 93.66}, "sites": [["K", "4a", 0, 0.029, 0], ["K", "4a", 0.0069, 0.3615, 0.316], ["K", "4a", 0.2295, 0.4289, 0.7685], ["K", "4a", 0.2933, 0.0681, 0.344], ["K", "4a", 0.2963, 0.265, 0.4987], ["Eu", "4a", 0.2019, 0.235, 0.0084], ["Ta", "4a", 0.0034, 0.1698, 0.6049], ["P", "4a", 0.0211, 0.1737, 0.2915], ["P", "4a", 0.1972, 0.1077, 0.7395], ["P", "4a", 0.2981, 0.3919, 0.1736], ["P", "4a", 0.4982, 0.2017, 0.2157]], "relaxed_in": "r²SCAN+rVV10", "starting_structure": "a guess, made by putting other elements into another crystal's structure, and relaxing or resizing it with learned potentials"}, "ground_state": {"method": "r²SCAN+rVV10", "program": "dft", "energy_above_hull_meV_per_atom": 0, "magnetic_order": "ferromagnetic", "kind_of_order_is_decided_in_this_method": false}, "notes_on_the_results": {"notes": ["Spin–orbit coupling, which is left out, takes much of r²SCAN+rVV10's gap, so the real masses may be far from these, and even several times lighter.", "The valence band comes within 0.02 eV of its top at the zone-boundary point k = (0, 1, 0) too.", "Holes, whose edge lies at the zone-boundary point k = (0.5, 0.5, −0.5): 61 mₑ at 14° from [101], 130 at 2° from [10−1] and 970 along b, with a harmonic mean of 120. Their band comes within 0.02 eV of that edge at the zone-boundary point k = (0, 1, 0), where the gap counts as direct. Their density-of-states mass, that of one band with both spins which would hold as many carriers as all their valleys do, is 24.9 mₑ. At the edge's own wavevector, the next band of its spin lies 0.02 eV lower. Among the states within 0.1 eV of the edge, that vertical distance falls to zero. The other spin's edge lies about 1.18 eV lower.", "HSE06 puts the valence top near k = (0.22, 0, −0.44), so the holes' masses may differ from these.", "The gap of these bands, 0.37 eV, is well under HSE06's, 1.75, so their edges may be other states than the real ones, or have other shapes.", "The remaining notes are on the crystal's structure and ground state.", "The magnetic order is undecided, since the lowest states are too close to rank with confidence."], "on_the_method": {"known_error": "We have no test on magnets or on bands as narrow as its electrons' and holes', whose masses depend strongly on the functional, and whose real carriers often hop as small polarons."}}, "run_times": {"this_property": ["r²SCAN+rVV10 single point with band energies, 6 runs (22 atoms, 72 k-points, spin-polarised): from 35 s (bands at 1 k-point) to 4.8 min (bands at 320 k-points) on 16 vCPUs, summing to 19 min.", "BoltzTraP2, band interpolation and Boltzmann transport (22 atoms, 20 bands, 370 irreducible k-points): 7 s on 4 vCPUs (AMD EPYC).", "Together these used 5.2 vCPU-hours."]}}